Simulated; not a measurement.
{"property": "local vibrational modes of a defect", "host": "Hf₀.₅Zr₀.₅O₂ in hafnia's polar orthorhombic form, with Hf and Zr in alternate (001) planes", "formula": "HfZrO4", "defect": "Al on a site of Hf paired with C on a site of O", "symbol": "Al_Hf–C_O", "charge": "0", "space_group_of_the_host": "Pc", "series": ["Local modes of C on a site of O paired with another defect, in Hf₀.₅Zr₀.₅O₂ in hafnia's polar orthorhombic form, with Hf and Zr in alternate (001) planes", "Local modes of Al_Hf–C_O in Hf₀.₅Zr₀.₅O₂ in hafnia's polar orthorhombic form, with Hf and Zr in alternate (001) planes, by charge", "Local modes of Al_Hf–C_O(0) across hosts"], "method": "Every value is calculated by DFT, and not measured, in the plane-wave PAW program VASP 6.6.1, and is in the meta-GGA r²SCAN unless it's under another method's name. The cell has 96 sites, on the lattice of r²SCAN in our DFT code, with one mean-value k-point, a cutoff of 500 eV and the PAW files Al, C_GW_new, Hf_sv_GW, O_GW_new and Zr_sv_GW. Each run began with a rough one in PBEsol. The form and spin that it starts from were the lowest at this charge in HSE06, in a search of many sites, shapes and spins in our DFT code, on an earlier build, in which this charge is stable for some Fermi levels. That leaves out states whose carrier spreads into the host's bands. Such a search misses a lower form in about 4% of cases. r²SCAN relaxed that start, and moved each light atom (C#1 and Al#2) by ±0.02 Å along three axes. The other force constants began as the perfect supercell's in r²SCAN, with guessed springs for new bonds. Those that a local mode needs were then calculated, by further moves along it, until at least 95% of it lay along calculated moves. That analysis is by our own code. To compare methods, the screened hybrid HSE06 and the GGAs PBEsol and RPBE were each set to relax the defect in that cell, and to move it there along the highest of those modes, up to three (only the highest of a degenerate set), allowing for a small change in their shape. All keep that one lattice. Each method's own would change its values. There is no dispersion term, spin–orbit coupling, temperature or zero-point expansion of the lattice.", "lab_check": "For modes of heavier atoms, r²SCAN passed a check against 45 measured lines in semiconductors, with none in an oxide. It found no mode for one. Its harmonic values of the rest were 2.0% off on average and 9% at worst, and its changes between defects in one host were 8% off, with the right sign in 269 of the 270 that were over 3%. HSE06 was about 2% off, and PBEsol and RPBE 3 to 4% too low. Over both H and heavier atoms, 45 isotope shifts were 4.6% off. Most of the measured lines were read in abstracts, reviews and tables, and no mode in a gap of the host's bands was among them.", "known_error": "In 95 defects in oxides, nitrides and other crystals with wide gaps, a cell of about twice this size changed local modes by 0.5% on average and 2.6% at most, but for one that relaxed otherwise. A 2×2×2 k-mesh changed those of about 120 defects by 0.2% on average and 3% at most. Harder PAW files at 950 eV changed 115 defects' modes by 0.5% on average and 7% at most. Moving every atom changed three defects' by at most 0.2%. A mode near a band's edge can count as local in one cell and not in another, and one can be missed if it's weakly localised, above all in a gap, or if it lies mostly on a displaced neighbour. Under 1,000 cm⁻¹ HSE06's values, which come from its forces, are now and then rough. ", "definitions": "A local mode here lies outside the perfect crystal's phonon bands (over 1% above their top, or in a gap and 2.5% clear of them), and has at least 30% of its kinetic energy on the light atoms and their neighbours. The defect's other atoms may have modes of their own, which are given apart, and only where they were calculated and lie over 2% above the bands. The point group is that of the atoms within about 3 Å of the defect, to 0.05 Å. Modes that it makes degenerate are given as one, at their mean, since the cell's shape and its k-points can split them, and can lower the point group too. Wavenumbers are harmonic unless they're called anharmonic, and are for each element's commonest isotope. Whether a mode shows in infrared absorption or Raman scattering isn't calculated. A light atom's force constants and own wavenumbers are with every other atom held, along its three principal axes, and aren't lines of a spectrum. Its quartiles are those of the wavenumbers among which its kinetic energy along that axis is shared once all atoms move. Inside the host's bands these are rough, since they rest mostly on the perfect crystal's force constants, and are no sharp lines. A small v is a vacancy.", "notes": ["In the search this charge was stable over less than 0.15 eV of Fermi levels in HSE06, so it may not occur in equilibrium.", "RPBE has no values, as by our test it relaxed to another structure, or put the unpaired electrons elsewhere."], "structure_in_r²SCAN": {"shape": "One C lies between the sites, with 1 O at 1.49 Å, 1 Al at 1.93 Å and 1 Zr at 2.32 Å. One Al lies 0.64 Å from a 7-fold site of Hf, with 3 O at 1.77 to 1.85 Å and 1 C at 1.93 Å. A 3-fold site of O is empty, 1.01 Å from the C and 2.37 Å from the Al. Those two atoms are 1.93 Å apart.", "point_group": "C1", "atoms_Å": {"C#1": "0.000 0.000 0.000", "Al#2": "-0.057 -1.338 1.392", "O#3": "1.482 -0.025 -0.122", "O#4": "-1.420 -2.262 2.038", "O#5": "0.479 -0.334 2.807", "O#6": "1.188 -2.560 1.996", "Zr#7": "-0.258 1.403 -1.829"}, "largest_force_left_eV/Å": 0.003}, "electrons_in_r²SCAN": {"net_spin_μB": 1, "moments_in_the_atoms'_spheres_μB": {"C#1": 0.43, "O#3": 0.05}, "least_gap_within_one_spin_at_the_k_point_eV": 2.38, "energies_of_other_net_spins_above_it_unrelaxed_eV": {"3 μB": 3.24}}, "top_of_the_host's_phonon_bands_in_r²SCAN": "784 cm⁻¹, from the force constants of a perfect cell of 144 sites. Those lack the long-range field of the longest longitudinal optical waves, which may lie higher, or in a gap. Without that field a gap among the optical bands can also close, and a mode in it then isn't listed.", "local_modes": [{"r²SCAN_wavenumber_cm⁻¹": 860, "degeneracy": 1, "lies": "10% above the host's phonon bands", "motion": "It's shared by C#1 and Al#2.", "shares_of_its_kinetic_energy": {"C#1": 0.59, "Al#2": 0.24, "O#4": 0.06, "O#3": 0.04}, "moves_for_a_longest_of_1": {"C#1": "0.24 0.63 -0.74", "Al#2": "-0.06 -0.32 0.29", "O#3": "-0.21 -0.06 0.04", "O#4": "0.20 0.16 -0.10", "O#6": "-0.05 0.06 -0.03"}, "changes_of_bonds_with_those_moves": {"C#1–O#3": -0.49, "C#1–Al#2": 1.4, "C#1–Zr#7": -0.96, "Al#2–O#4": -0.59, "Al#2–O#6": -0.34}, "isotopes_in_r²SCAN": [{"change": "¹³C in place of ¹²C at C#1", "wavenumber_cm⁻¹": 842, "shift_cm⁻¹": -18.6}], "by_method_cm⁻¹": {"r²SCAN": 860, "HSE06": 878, "PBEsol": 848}, "methods'_range_as_%_of_their_mean": 3.5}, {"r²SCAN_wavenumber_cm⁻¹": 799, "degeneracy": 1, "lies": "2% above the host's phonon bands, but so near them that the longest longitudinal optical waves, which the cell lacks, may reach it", "shares_of_its_kinetic_energy": {"O#3": 0.27, "C#1": 0.24, "O#4": 0.12, "Al#2": 0.06}, "moves_for_a_longest_of_1": {"C#1": "-1.00 0.01 0.08", "Al#2": "-0.27 -0.19 0.09", "O#3": "0.90 0.16 -0.04", "O#4": "0.48 0.35 -0.16", "O#5": "0.04 0.03 0.03", "O#6": "0.01 0.04 -0.03"}, "changes_of_bonds_with_those_moves": {"C#1–O#3": 1.89, "C#1–Al#2": 0.12, "Al#2–O#4": -0.95, "Al#2–O#5": 0.16}, "isotopes_in_r²SCAN": [{"change": "¹³C in place of ¹²C at C#1", "wavenumber_cm⁻¹": 792, "shift_cm⁻¹": -6.6}, {"change": "¹⁸O in place of ¹⁶O at O#3", "no_value": "It then mixes with other modes, or no longer counts as local."}], "by_method_cm⁻¹": {"r²SCAN": 799, "HSE06": 831, "PBEsol": 809}, "methods'_range_as_%_of_their_mean": 3.9}], "light_atoms_in_r²SCAN": [{"atom": "C#1", "neighbours_Å": {"O#3": 1.487, "Al#2": 1.932, "Zr#7": 2.32}, "principal_axes": [{"axis": "-0.12 -0.64 0.76", "force_constant_eV/Å²": 25.4, "own_wavenumber_cm⁻¹": 758, "quartiles_cm⁻¹": [700, 860, 860]}, {"axis": "-0.99 0.11 -0.07", "force_constant_eV/Å²": 15.3, "own_wavenumber_cm⁻¹": 589, "quartiles_cm⁻¹": [290, 600, 770]}, {"axis": "0.03 0.76 0.65", "force_constant_eV/Å²": 6.26, "own_wavenumber_cm⁻¹": 377, "quartiles_cm⁻¹": [300, 380, 450]}]}, {"atom": "Al#2", "neighbours_Å": {"O#4": 1.769, "O#5": 1.816, "O#6": 1.845, "C#1": 1.932}, "principal_axes": [{"axis": "-0.24 -0.75 0.62", "force_constant_eV/Å²": 32.9, "own_wavenumber_cm⁻¹": 576, "quartiles_cm⁻¹": [370, 460, 800]}, {"axis": "0.89 0.09 0.45", "force_constant_eV/Å²": 20.6, "own_wavenumber_cm⁻¹": 456, "quartiles_cm⁻¹": [300, 350, 550]}, {"axis": "-0.39 0.65 0.65", "force_constant_eV/Å²": 11.2, "own_wavenumber_cm⁻¹": 335, "quartiles_cm⁻¹": [120, 260, 400]}]}], "bonds_by_method_Å": {"C#1–O#3": {"r²SCAN": 1.487, "HSE06": 1.467, "PBEsol": 1.459}, "mean from Al#2 to O#4 and O#5": {"r²SCAN": 1.792, "HSE06": 1.791, "PBEsol": 1.813}}, "host_crystal": {"primitive_cell_Å": ["0.0000 5.0511 0.0000", "-0.0077 0.0000 5.0781", "5.2654 0.0000 -0.0080"], "supercell_matrices": {"96 sites": [[0, 0, 2], [1, 2, 0], [-2, 0, 1]]}}, "run_times": ["r²SCAN relaxation, force constants and local modes, in VASP, in the small cell (96 atoms): 9,602 s on 32 vCPUs (AMD EPYC).", "HSE06 relaxation and displacements, in VASP, in the small cell (96 atoms): 16,752 s on 32 vCPUs (AMD EPYC).", "PBEsol relaxation and displacements, in VASP, in the small cell (96 atoms): 3,355 s on 16 vCPUs (AMD EPYC).", "RPBE relaxation and displacements, in VASP, in the small cell (96 atoms): 3,114 s on 16 vCPUs (AMD EPYC).", "r²SCAN single point at another spin, in VASP, in the small cell (96 atoms): 437 s on 16 vCPUs (AMD EPYC)."]}